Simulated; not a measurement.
{"material": "I-4 BPO₄(100) on P-4m2 InGaSb₂(100) [zincblende (110)]", "family": "junctions of semiconductors and insulators", "design": {"substrate": "InGaSb2", "film": "BPO4", "fit": 1}, "method": "One abrupt interface between two stoichiometric slabs in vacuum, at 0 K, with the film strained to the substrate. Indices are on the axes of each space group's standard setting. Each crystal was relaxed beforehand in r²SCAN+rVV10 in VASP. The learned potential PET-MAD ranked its faces and endings, and with D3 chose the arrangement, and but for magnetic metals and some other magnets set the film's thinning and inner displacements and each slab's far face, which DFT holds as they are. r²SCAN+rVV10 in our DFT code (PAW, 480 eV, dipole correction) relaxed up to 6 Å on each side of the interface, and the same atoms of each slab alone, for up to three pairs of endings. The values are those of the pair with the highest work of separation less the cost of its two cuts, which is the potential's less what the bare slabs gain in DFT. Band edges are those of the unstrained bulk crystals in HSE06, plus any spin–orbit shift from r²SCAN in VASP, lined up by the atoms' potentials in each slab's middle, and followed to the interface along any field there.", "check_against_measurements": {"summary": "The valence offsets were compared with published measurements on 103 pairs, whatever face was measured, and the conduction offsets on 40, many of them derived from measured gaps. They were 0.91 and 0.93 eV off (root mean square). Half of the valence offsets were within 0.38 eV, but 19 missed by over 1 eV, and the worst by 3.9 eV. Sorted afterwards, those with a face that is said to be made neutral by a partly filled plane, or with a warning of a field, did no better than predicting no change, and those with a gap of over 6 eV were about 1.2 eV off. The work and the dipole are unchecked. About a fifth of the library was added after this comparison: most of its magnets, ordered alloys and semimetals, every crystal of over 24 atoms, and those with Pr, Nd or a noble gas.", "properties": {"valence offset": {"bar": "missed, with a mean error in a change of 0.92 eV, against a bar of 0.35 and 1.76 for predicting no change", "least_change_taken_as_resolved": "0.95 eV"}, "conduction offset": {"bar": "missed, with a mean error in a change of 0.70 eV, against a bar of 0.35 and 1.42 for predicting no change", "least_change_taken_as_resolved": "0.95 eV"}}}, "known_limit": "Our DFT code often warns that a k-mesh, which is shifted off Γ, lacks the crystal's symmetry. For 107 bulk crystals with that warning, the HSE06 gaps were within 0.1 eV of VASP's. Its effect on the slabs is untested.", "warnings": ["Under this face, InGaSb₂'s ordered cell has planes with unlike shares of In and Ga, where a random alloy's are alike. So its bare levels and the values belong to this ordering and ending, and needn't be the alloy's.", "InGaSb₂ is a small ordered cell, which stands for a crystal whose mixed atoms are usually disordered. Its gap and band edges may differ from a random one's by a few tenths of an eV.", "Nothing tests how far the two crystals would react in time, or whether this interface could be grown. Other faces, endings or oxygen contents can give very different values."], "caution": "Some of these results are doubtful; see the notes after them.", "substrate": {"formula": "InGaSb2", "space_group": "P-4m2", "lattice_lengths_A": [4.445, 4.445, 6.388], "face": "(100)", "cells_in_the_ending": 1, "outer_planes_before_relaxing": "GaSb, InSb at 2.2 Å", "on_the_relaxed_bare_face": "each element's outermost atom lies at a depth of 0.0 Å for Sb, 0.9 Å for Ga and 2.4 Å for In", "hse06_gap_eV": 0.11, "r2scan_rvv10_gap_without_spin_orbit_coupling_eV": 0.06, "spin_orbit_coupling_included": true, "bare_ionisation_energy_eV": 4.59, "bare_electron_affinity_eV": 4.48}, "film": {"formula": "BPO4", "space_group": "I-4", "lattice_lengths_A": [4.308, 4.308, 6.648], "face": "(100)", "cells_in_the_ending": 1, "outer_planes_before_relaxing": "O, O at 0.5 Å, BP at 1.1 Å, O at 1.7 Å (the cut goes through a plane of O₂, and leaves it partly filled, with O)", "on_the_relaxed_bare_face": "each element's outermost atom lies at a depth of 0.0 Å for O, 1.0 Å for P and 1.4 Å for B", "note": "The lattice lengths are the unstrained crystal's, and the bare levels the strained film's.", "hse06_gap_eV": 9.64, "r2scan_rvv10_gap_without_spin_orbit_coupling_eV": 8.28, "spin_orbit_coupling_included": false, "bare_ionisation_energy_eV": 11.6, "bare_electron_affinity_eV": 1.96}, "fit": "1 cell of BPO₄(100) on 1 of InGaSb₂(100), with [010] along [010], in 28.4 Å² and 74 atoms; the film is strained by +3.2% and −3.9% in the plane and +1.2% along its normal", "values": {"valence_offset_eV": -5.16, "conduction_offset_eV": 4.36, "work_of_separation_J_per_m2": 0.79, "shortest_distance_across_A": 1.94, "interface_dipole_eV": 1.84, "alignment": "straddling (type I), with the lower conduction edge in InGaSb₂ and the higher valence edge in InGaSb₂"}, "standard_errors": {}, "definitions": {"valence_offset_eV": "The film's valence edge less the substrate's.", "conduction_offset_eV": "The film's conduction edge less the substrate's.", "work_of_separation_J_per_m2": "The energy to part the interface into two relaxed slabs, with the film still strained.", "shortest_distance_across_A": "The shortest distance between an atom of the substrate and one of the film.", "interface_dipole_eV": "How far joining raises the film's levels against the substrate's, from where a common vacuum level puts them."}, "search": ["the learned potential PET-MAD, with D3's dispersion, relaxed 32 placings of 2 pairs of endings, and has a work of separation of 0.76 J/m² for this one", "InGaSb₂ ends, before relaxing and in one cell of its face, in GaSb, InSb at 2.2 Å", "BPO₄ ends, before relaxing and in one cell of its face, in O, O at 0.5 Å, BP at 1.1 Å, O at 1.7 Å (the cut goes through a plane of O₂, and leaves it partly filled, with O)", "InGaSb₂'s indices are on its ordered cell's axes, and its (100) is the (110) face of its parent zincblende"], "other_endings": ["in the same DFT with InGaSb₂ ending in InSb, GaSb at 2.2 Å, which ranks 0.16 J/m² behind: valence offset −5.15 eV, conduction offset +4.37 eV, dipole +2.00 eV and work of separation 0.62 J/m², with a bare ionisation energy of 4.44 eV for InGaSb₂ and O–In nearest across (its joined cell's furthest atom, of In, moved 0.48 Å)"], "bonding": "shortest distance across 1.94 Å (O–Ga, the film's atom first); contacts within 1.17 times their covalent radii and 0.7 Å of both atoms' shortest: O–Ga 3.5 per nm² at 1.94 Å, B–Sb 3.5 per nm² at 2.40 Å", "structure": {"cell_A": [[4.445, 0.0, 0.0], [0.0, 6.388, 0.0], [0.0, 0.0, 56.0]], "symbols": "In Sb Ga Sb In Sb Ga Sb In Sb Ga Sb In Sb Ga Sb In Sb Ga Sb O O B P O O O O B P O O O O B P O O O O B P O O O O B P O O O O B P O O O O B P O O O O B P O O O O B P O O", "substrate_atoms": 20, "positions_from_the_learned_potential_A": [[4.44, 5.94, 8.15], [2.22, 4.46, 7.4], [2.23, 3.25, 9.78], [0.0, 1.75, 9.84], [0.0, 0.0, 12.06], [2.22, 4.68, 12.06], [2.22, 3.19, 14.28], [0.0, 1.71, 14.28], [0.0, 0.0, 16.5], [2.22, 4.68, 16.5], [2.22, 3.19, 18.73], [0.0, 1.71, 18.73], [0.0, 0.0, 20.95], [2.22, 4.68, 20.95], [2.22, 3.16, 23.14], [4.44, 1.67, 23.2], [4.42, 0.02, 25.52], [2.2, 4.71, 25.28], [2.18, 3.11, 27.38], [4.44, 1.72, 27.73], [2.65, 4.2, 48.6], [0.79, 5.91, 48.05], [4.37, 0.15, 47.2], [2.08, 5.09, 47.62], [3.05, 6.28, 47.12], [0.46, 1.12, 46.36], [1.56, 4.5, 46.26], [3.2, 2.84, 45.86], [2.13, 3.65, 45.27], [4.33, 2.02, 45.23], [1.06, 2.81, 44.69], [2.74, 4.39, 44.16], [3.72, 1.22, 44.08], [0.95, 6.01, 43.64], [4.33, 0.41, 43.02], [2.11, 5.21, 43.03], [3.25, 6.03, 42.41], [0.51, 1.19, 41.96], [1.49, 4.38, 41.9], [3.19, 2.84, 41.45], [2.11, 3.6, 40.84], [4.33, 2.02, 40.84], [1.03, 2.83, 40.22], [2.73, 4.38, 39.78], [3.71, 1.19, 39.72], [0.97, 6.03, 39.27], [4.33, 0.41, 38.66], [2.11, 5.21, 38.66], [3.25, 6.03, 38.04], [0.51, 1.19, 37.6], [1.49, 4.38, 37.54], [3.19, 2.84, 37.09], [2.11, 3.6, 36.48], [4.33, 2.02, 36.48], [1.03, 2.83, 35.86], [2.73, 4.38, 35.42], [3.71, 1.19, 35.36], [0.97, 6.03, 34.91], [4.32, 0.41, 34.3], [2.11, 5.21, 34.3], [3.26, 6.0, 33.67], [0.48, 1.19, 33.2], [1.47, 4.35, 33.2], [3.12, 2.74, 32.62], [2.06, 3.62, 32.1], [4.32, 2.0, 32.05], [0.98, 2.87, 31.45], [2.67, 4.52, 31.14], [3.81, 1.14, 30.87], [1.32, 0.0, 30.14], [0.0, 0.43, 29.78], [2.28, 5.21, 29.84], [3.61, 5.76, 29.3], [1.69, 4.3, 28.81]], "relaxed_positions_A": [[4.44, 5.94, 8.15], [2.22, 4.46, 7.4], [2.23, 3.25, 9.78], [0.0, 1.75, 9.84], [0.0, 0.0, 12.06], [2.22, 4.68, 12.06], [2.22, 3.19, 14.28], [0.0, 1.71, 14.28], [0.0, 0.0, 16.5], [2.22, 4.68, 16.5], [2.22, 3.19, 18.73], [0.0, 1.71, 18.73], [0.0, 0.0, 20.95], [2.22, 4.68, 20.95], [2.24, 3.16, 23.13], [4.46, 1.67, 23.22], [4.45, 0.01, 25.52], [2.24, 4.71, 25.29], [2.23, 3.11, 27.37], [4.49, 1.72, 27.76], [2.64, 4.18, 48.58], [0.78, 5.89, 48.03], [4.36, 0.14, 47.18], [2.06, 5.08, 47.59], [3.04, 6.26, 47.1], [0.45, 1.11, 46.34], [1.54, 4.49, 46.24], [3.19, 2.82, 45.84], [2.12, 3.63, 45.25], [4.31, 2.01, 45.21], [1.05, 2.8, 44.66], [2.73, 4.38, 44.14], [3.71, 1.21, 44.06], [0.94, 6.0, 43.62], [4.32, 0.4, 43.0], [2.1, 5.2, 43.01], [3.24, 6.02, 42.38], [0.5, 1.18, 41.93], [1.48, 4.37, 41.88], [3.18, 2.82, 41.43], [2.1, 3.59, 40.82], [4.32, 2.01, 40.82], [1.01, 2.82, 40.2], [2.72, 4.37, 39.75], [3.7, 1.18, 39.7], [0.96, 6.02, 39.25], [4.32, 0.4, 38.63], [2.1, 5.2, 38.63], [3.24, 6.02, 38.02], [0.5, 1.18, 37.57], [1.48, 4.37, 37.52], [3.18, 2.82, 37.07], [2.1, 3.59, 36.45], [4.32, 2.01, 36.45], [1.01, 2.82, 35.84], [2.72, 4.37, 35.39], [3.7, 1.18, 35.33], [0.96, 6.02, 34.89], [4.31, 0.4, 34.26], [2.09, 5.2, 34.27], [3.25, 5.99, 33.65], [0.47, 1.18, 33.18], [1.46, 4.36, 33.16], [3.12, 2.75, 32.63], [2.06, 3.6, 32.07], [4.3, 1.99, 32.03], [0.98, 2.84, 31.43], [2.68, 4.46, 31.09], [3.75, 1.15, 30.86], [1.22, -0.09, 30.23], [-0.05, 0.42, 29.77], [2.22, 5.19, 29.82], [3.51, 5.8, 29.26], [1.62, 4.29, 28.78]], "largest_force_eV_per_A": 0.14}, "notes_on_the_results": {"warnings": ["r²SCAN inverts InGaSb₂'s bands, at least with spin–orbit coupling, so its shifts are those of its p and s levels at Γ, which were told apart once beforehand. Its edges are less sure for that.", "BPO₄'s bare levels, and so the dipole, are those of its partly filled plane, and may be far from a real surface's. So may the line-up, where the crystals hardly bond."]}, "run_times": ["structure search with the learned potential PET-MAD and D3 (74 atoms): 246 s on 16 vCPUs (AMD EPYC).", "r²SCAN+rVV10 potentials and edges of a bulk crystal in our DFT code, 2 runs (4 to 6 atoms): 4 to 7 s each on 16 vCPUs (AMD EPYC).", "HSE06 band edges of a bulk crystal in our DFT code, 2 runs (4 to 6 atoms): 6 to 7 s each on 16 vCPUs (AMD EPYC).", "r²SCAN+rVV10 relaxation of a slab in our DFT code, 6 runs (20 to 74 atoms): 35 to 556 s each on 16 vCPUs (Intel Xeon).", "r²SCAN+rVV10 single point of a slab in our DFT code, 5 runs (20 to 74 atoms): 16 to 128 s each on 16 vCPUs (AMD EPYC, Intel Xeon)."]}